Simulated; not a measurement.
{"material": "Fm-3m LaTe(100) on I4/mmm Sr₄As₂O(101)", "family": "metals on semiconductors and insulators", "design": {"substrate": "Sr4As2O", "film": "LaTe", "fit": 1}, "method": "One abrupt interface between two stoichiometric slabs in vacuum, at 0 K, with the film strained to the substrate. Indices are on the axes of each space group's standard setting. Each crystal was relaxed beforehand in r²SCAN+rVV10 in VASP. The learned potential PET-MAD ranked its faces and endings, and with D3 chose the arrangement, and but for magnetic metals and some other magnets set the film's thinning and inner displacements and each slab's far face, which DFT holds as they are. r²SCAN+rVV10 in our DFT code (PAW, 480 eV, dipole correction) relaxed up to 6 Å on each side of the interface, and the same atoms of each slab alone, for up to three pairs of endings. The values are those of the pair with the highest work of separation less the cost of its two cuts, which is the potential's less what the bare slabs gain in DFT. Band edges are those of the unstrained bulk crystals in HSE06, plus any spin–orbit shift from r²SCAN in VASP, lined up by the atoms' potentials in each slab's middle, and followed to the interface along any field there.", "check_against_measurements": {"summary": "The barriers were compared with published measurements on 249 pairs, whatever face was measured and with a pair's two barriers related by its measured gap, and were 0.45 eV off for electrons and 0.53 for holes (root mean square), with the largest misses on wide gaps. Their differences between two substrates under one metal beat predicting none, though for electrons only narrowly without the gaps of over 5 eV, but those between two metals on one substrate didn't: they were 0.44 eV off against 0.38, though 70% of those measured at 0.2 eV or more had the right sign. The works were compared with those of 62 pairs, mostly from liquid drops on ceramics or glass and then raised by 28% (the median by which the solid metals' calculated surface energies exceed their liquids' measured surface tensions), and were 0.76 J/m² too high on average, most of all on nitrides, SiC and diamond, and their differences were worse than predicting none (1.04 against 0.54 J/m²). The dipole is unchecked. Where two metals' barriers were calculated to differ by 0.65 eV or more, the measured difference was typically a third of that, so a ranking of metals is the calculation's, and may not hold in real contacts. The 25 electron barriers that were calculated at 0.6 eV or less, with 1.5 eV or more for holes, were 0.5 eV too low on average. About a fifth of the library was added after this comparison: most of its magnets, ordered alloys and semimetals, every crystal of over 24 atoms, and those with Pr, Nd or a noble gas. Eleven electron barriers with those metals, seven of them Cr's, were then 0.77 eV off, or 0.43 without Cr on BN, which was 2.2 eV too low. Three more were stopped unfinished.", "properties": {"electron barrier": {"bar": "missed, with an error in a change of substrate of 0.63 eV, against a bar of 0.40 and 1.31 for predicting no change", "least_change_taken_as_resolved": "0.65 eV"}, "hole barrier": {"bar": "missed, with an error in a change of substrate of 0.80 eV, against a bar of 0.40 and 1.71 for predicting no change", "least_change_taken_as_resolved": "0.8 eV"}}, "failed": {"a barrier's change between two metals on one substrate": "an error of 0.44 eV, against a bar of 0.40 and 0.38 for predicting no change", "work of separation": "an error in a change of 1.04 J/m², against a bar of 0.45 and 0.54 for predicting no change"}}, "known_limit": "Against measurements of liquid metals on crystals with a gap, this method's works of separation did worse than predicting no change. They are those of ideal, clean faces, and can be many times the measured ones, above all on diamond, SiC and nitrides. Our DFT code often warns that a k-mesh, which is shifted off Γ, lacks the crystal's symmetry. For 107 bulk crystals with that warning, the HSE06 gaps were within 0.1 eV of VASP's. Its effect on the slabs is untested.", "warnings": ["Nothing tests how far the two crystals would react in time, or whether this interface could be grown. Other faces, endings or oxygen contents can give very different values."], "caution": "Some of these results are doubtful; see the notes after them.", "substrate": {"formula": "Sr4As2O", "space_group": "I4/mmm", "lattice_lengths_A": [4.839, 4.839, 16.302], "face": "(101)", "cells_in_the_ending": 1, "outer_planes_before_relaxing": "Sr, As at 0.9 Å, Sr at 1.5 Å, As at 2.1 Å", "on_the_relaxed_bare_face": "each element's outermost atom lies at a depth of 0.0 Å for Sr, 0.7 Å for As and 3.2 Å for O", "hse06_gap_eV": 1.75, "r2scan_rvv10_gap_without_spin_orbit_coupling_eV": 1.52, "spin_orbit_coupling_included": true, "bare_ionisation_energy_eV": 3.01, "bare_electron_affinity_eV": 1.27}, "film": {"formula": "LaTe", "space_group": "Fm-3m", "lattice_lengths_A": [6.466, 6.466, 6.466], "face": "(100)", "cells_in_the_ending": 1, "outer_planes_before_relaxing": "LaTe, LaTe at 3.2 Å", "on_the_relaxed_bare_face": "each element's outermost atom lies at a depth of 0.0 Å for Te and 0.4 Å for La", "note": "The lattice lengths are the unstrained crystal's, and the bare levels the strained film's.", "bare_work_function_eV": 2.85}, "fit": "6 cells of LaTe(100) on 3 of Sr₄As₂O(101), with [01-1] along [1-1-1], in 123.4 Å² and 153 atoms; the film is strained by +2.3% and −3.8% in the plane and +0.4% along its normal", "values": {"electron_barrier_eV": 0.3, "hole_barrier_eV": 1.45, "work_of_separation_J_per_m2": 0.77, "shortest_distance_across_A": 3.08, "interface_dipole_eV": 1.28}, "standard_errors": {}, "definitions": {"electron_barrier_eV": "The substrate's conduction edge less the Fermi level.", "hole_barrier_eV": "The Fermi level less the substrate's valence edge.", "work_of_separation_J_per_m2": "The energy to part the interface into two relaxed slabs, with the film still strained.", "shortest_distance_across_A": "The shortest distance between an atom of the substrate and one of the film.", "interface_dipole_eV": "How far joining raises the film's levels against the substrate's, from where a common vacuum level puts them."}, "search": ["the learned potential PET-MAD, with D3's dispersion, relaxed 32 placings of 2 pairs of endings, and has a work of separation of 0.79 J/m² for this one", "Sr₄As₂O ends, before relaxing and in one cell of its face, in Sr, As at 0.9 Å, Sr at 1.5 Å, As at 2.1 Å", "LaTe ends, before relaxing and in one cell of its face, in LaTe, LaTe at 3.2 Å"], "other_endings": ["in the same DFT with Sr₄As₂O ending in SrO, Sr at 0.8 Å, As at 1.7 Å, Sr at 2.3 Å, which ranks 0.05 J/m² behind: electron barrier 0.38 eV, hole barrier 1.37 eV, dipole +1.65 eV and work of separation 0.72 J/m², with a bare ionisation energy of 2.56 eV for Sr₄As₂O and La–O nearest across (its joined cell's furthest atom, of O, moved 0.82 Å)"], "bonding": "shortest distance across 3.08 Å (La–As, the film's atom first); contacts within 1.17 times their covalent radii and 0.7 Å of both atoms' shortest: La–As 2.4 per nm² at 3.08–3.66 Å, Te–Sr 5.7 per nm² at 3.16–3.88 Å, La–Sr 2.4 per nm² at 3.64–4.09 Å", "structure": {"cell_A": [[2.419, 8.503, 0.0], [-14.517, 0.0, 0.0], [0.0, 0.0, 48.0]], "symbols": "Sr O Sr As Sr As Sr Sr O Sr As Sr As Sr Sr O Sr As Sr As Sr Sr O Sr As Sr As Sr Sr O Sr As Sr As Sr Sr O Sr As Sr As Sr Sr O Sr As Sr As Sr Sr O Sr As Sr As Sr Sr O Sr As Sr As Sr Sr O Sr As Sr As Sr Sr O Sr As Sr As Sr Sr O Sr As Sr As Sr Sr O Sr As Sr As Sr Sr O Sr As Sr As Sr Sr O Sr As Sr As Sr La Te La Te La Te La Te La Te La Te La Te La Te La Te La Te La Te La Te La Te La Te La Te La Te La Te La Te La Te La Te La Te La Te La Te La Te", "substrate_atoms": 105, "positions_from_the_learned_potential_A": [[-7.26, 6.69, 6.79], [-9.68, 7.31, 6.98], [-7.26, 0.95, 8.06], [-7.26, 4.04, 8.68], [-9.68, 6.01, 9.05], [-7.26, 8.32, 9.77], [-9.68, 2.83, 10.72], [-7.26, 5.56, 11.48], [-9.68, 5.59, 11.48], [-9.68, 8.22, 12.26], [-7.26, 2.7, 13.15], [-9.68, 4.82, 13.78], [-7.26, 6.94, 14.41], [-9.68, 1.42, 15.29], [-7.26, 4.13, 16.1], [-9.68, 4.13, 16.1], [-9.68, 6.84, 16.9], [-7.26, 1.32, 17.79], [-9.68, 3.44, 18.42], [-7.26, 5.57, 19.05], [-9.68, 0.05, 19.93], [-7.26, 2.75, 20.74], [-9.68, 2.75, 20.74], [-9.68, 5.46, 21.54], [-9.68, 8.44, 22.43], [-9.68, 2.07, 23.06], [-7.28, 4.22, 23.66], [-7.28, 7.23, 24.52], [-7.26, 1.32, 25.39], [-9.68, 1.48, 25.44], [-9.7, 4.08, 25.95], [-9.75, 7.22, 27.04], [-9.66, 0.9, 27.89], [-7.18, 2.81, 28.11], [-7.45, 5.75, 28.43], [-2.42, 6.69, 6.79], [-4.84, 7.31, 6.98], [-2.42, 0.95, 8.06], [-2.42, 4.04, 8.68], [-4.84, 6.01, 9.05], [-2.42, 8.32, 9.77], [-4.84, 2.83, 10.72], [-2.42, 5.56, 11.48], [-4.84, 5.59, 11.48], [-4.84, 8.22, 12.26], [-2.42, 2.7, 13.15], [-4.84, 4.82, 13.78], [-2.42, 6.94, 14.41], [-4.84, 1.42, 15.29], [-2.42, 4.13, 16.1], [-4.84, 4.13, 16.1], [-4.84, 6.84, 16.9], [-2.42, 1.32, 17.79], [-4.84, 3.44, 18.42], [-2.42, 5.57, 19.05], [-4.84, 0.05, 19.93], [-2.42, 2.75, 20.74], [-4.84, 2.75, 20.74], [-4.84, 5.46, 21.54], [-4.84, 8.44, 22.43], [-4.84, 2.07, 23.06], [-2.44, 4.21, 23.65], [-2.43, 7.23, 24.49], [-2.39, 1.38, 25.44], [-4.84, 1.46, 25.46], [-4.92, 4.03, 25.95], [-5.03, 7.06, 26.95], [-4.76, 0.89, 27.88], [-2.3, 2.89, 28.22], [-2.68, 5.83, 28.39], [-12.1, 6.69, 6.79], [-0.0, 7.31, 6.98], [-12.1, 0.95, 8.06], [-12.1, 4.04, 8.68], [-0.0, 6.01, 9.05], [-12.1, 8.32, 9.77], [0.0, 2.83, 10.72], [-12.1, 5.56, 11.48], [0.0, 5.59, 11.48], [-0.0, 8.22, 12.26], [-12.1, 2.7, 13.15], [0.0, 4.82, 13.78], [-12.1, 6.94, 14.41], [0.0, 1.42, 15.29], [-12.1, 4.13, 16.1], [0.0, 4.13, 16.1], [-0.0, 6.84, 16.9], [-12.1, 1.32, 17.79], [-0.0, 3.44, 18.42], [-12.1, 5.57, 19.05], [0.0, 0.05, 19.93], [-12.1, 2.75, 20.74], [-0.0, 2.75, 20.74], [-0.0, 5.46, 21.54], [0.0, 8.44, 22.43], [0.0, 2.07, 23.06], [-12.1, 4.25, 23.65], [-12.13, 7.26, 24.5], [-12.09, 1.42, 25.37], [0.03, 1.52, 25.47], [-0.08, 4.09, 25.93], [-0.2, 7.11, 26.86], [0.19, 1.16, 28.01], [-11.9, 3.11, 28.09], [-12.29, 6.01, 28.27], [1.55, 6.37, 40.79], [-11.36, 3.53, 41.21], [-11.36, 3.53, 37.86], [1.54, 6.37, 37.71], [1.6, 6.33, 34.55], [-11.36, 3.47, 34.48], [-11.37, 3.43, 31.1], [1.51, 6.39, 31.33], [0.34, 2.12, 40.79], [-10.15, 7.78, 41.21], [-10.15, 7.78, 37.86], [0.33, 2.12, 37.71], [0.26, 2.13, 34.53], [-10.15, 7.84, 34.67], [-10.1, 7.73, 31.57], [0.4, 1.98, 31.32], [-2.89, 7.79, 40.79], [-1.28, 4.95, 41.21], [-1.28, 4.95, 37.86], [-2.89, 7.78, 37.71], [-2.95, 7.8, 34.45], [-1.27, 5.0, 34.66], [-1.22, 4.73, 31.56], [-2.81, 7.8, 31.07], [-4.1, 3.53, 40.79], [-2.49, 0.7, 41.21], [-2.49, 0.7, 37.86], [-4.1, 3.53, 37.71], [-4.04, 3.52, 34.52], [-2.51, 0.64, 34.55], [-2.52, 0.9, 31.35], [-4.16, 3.66, 31.3], [-9.75, 0.7, 40.79], [-5.71, 6.37, 41.21], [-5.72, 6.37, 37.86], [-9.75, 0.7, 37.71], [-9.69, 0.64, 34.5], [-5.71, 6.32, 34.74], [-5.63, 6.43, 31.7], [-9.71, 0.64, 31.2], [-8.54, 4.95, 40.79], [-6.92, 2.12, 41.21], [-6.93, 2.12, 37.86], [-8.54, 4.95, 37.71], [-8.58, 5.01, 34.58], [-6.92, 2.16, 34.49], [-6.94, 2.23, 31.09], [-8.54, 4.98, 31.37]], "relaxed_positions_A": [[-7.26, 6.69, 6.79], [-9.68, 7.31, 6.98], [-7.26, 0.95, 8.06], [-7.26, 4.04, 8.68], [-9.68, 6.01, 9.05], [-7.26, 8.32, 9.77], [-9.68, 2.83, 10.72], [-7.26, 5.56, 11.48], [-9.68, 5.59, 11.48], [-9.68, 8.22, 12.26], [-7.26, 2.7, 13.15], [-9.68, 4.82, 13.78], [-7.26, 6.94, 14.41], [-9.68, 1.42, 15.29], [-7.26, 4.13, 16.1], [-9.68, 4.13, 16.1], [-9.68, 6.84, 16.9], [-7.26, 1.32, 17.79], [-9.68, 3.44, 18.42], [-7.26, 5.57, 19.05], [-9.68, 0.05, 19.93], [-7.26, 2.75, 20.74], [-9.68, 2.75, 20.74], [-9.68, 5.46, 21.54], [-9.68, 8.44, 22.43], [-9.68, 2.07, 23.06], [-7.27, 4.21, 23.64], [-7.28, 7.24, 24.54], [-7.26, 1.31, 25.41], [-9.67, 1.46, 25.43], [-9.7, 4.07, 25.96], [-9.75, 7.2, 27.01], [-9.66, 0.91, 27.92], [-7.18, 2.82, 28.12], [-7.47, 5.74, 28.46], [-2.42, 6.69, 6.79], [-4.84, 7.31, 6.98], [-2.42, 0.95, 8.06], [-2.42, 4.04, 8.68], [-4.84, 6.01, 9.05], [-2.42, 8.32, 9.77], [-4.84, 2.83, 10.72], [-2.42, 5.56, 11.48], [-4.84, 5.59, 11.48], [-4.84, 8.22, 12.26], [-2.42, 2.7, 13.15], [-4.84, 4.82, 13.78], [-2.42, 6.94, 14.41], [-4.84, 1.42, 15.29], [-2.42, 4.13, 16.1], [-4.84, 4.13, 16.1], [-4.84, 6.84, 16.9], [-2.42, 1.32, 17.79], [-4.84, 3.44, 18.42], [-2.42, 5.57, 19.05], [-4.84, 0.05, 19.93], [-2.42, 2.75, 20.74], [-4.84, 2.75, 20.74], [-4.84, 5.46, 21.54], [-4.84, 8.44, 22.43], [-4.84, 2.07, 23.06], [-2.44, 4.2, 23.64], [-2.43, 7.22, 24.51], [-2.39, 1.34, 25.47], [-4.84, 1.45, 25.45], [-4.92, 4.01, 25.96], [-5.03, 7.04, 26.93], [-4.77, 0.89, 27.91], [-2.29, 2.86, 28.21], [-2.7, 5.81, 28.42], [-12.1, 6.69, 6.79], [-0.0, 7.31, 6.98], [-12.1, 0.95, 8.06], [-12.1, 4.04, 8.68], [-0.0, 6.01, 9.05], [-12.1, 8.32, 9.77], [0.0, 2.83, 10.72], [-12.1, 5.56, 11.48], [0.0, 5.59, 11.48], [0.0, 8.22, 12.26], [-12.1, 2.7, 13.15], [0.0, 4.82, 13.78], [-12.1, 6.94, 14.41], [0.0, 1.42, 15.29], [-12.1, 4.13, 16.1], [0.0, 4.13, 16.1], [0.0, 6.84, 16.9], [-12.1, 1.32, 17.79], [0.0, 3.44, 18.42], [-12.1, 5.57, 19.05], [0.0, 0.05, 19.93], [-12.1, 2.75, 20.74], [0.0, 2.75, 20.74], [0.0, 5.46, 21.54], [0.0, 8.44, 22.43], [0.0, 2.07, 23.06], [-12.09, 4.24, 23.63], [-12.13, 7.26, 24.53], [-12.09, 1.41, 25.4], [0.02, 1.49, 25.46], [-0.08, 4.07, 25.95], [-0.23, 7.07, 26.84], [0.22, 1.16, 28.05], [-11.89, 3.11, 28.08], [-12.31, 6.01, 28.3], [1.53, 6.4, 40.84], [-11.38, 3.56, 41.26], [-11.38, 3.56, 37.91], [1.52, 6.4, 37.76], [1.54, 6.39, 34.56], [-11.35, 3.55, 34.54], [-11.35, 3.48, 31.13], [1.51, 6.42, 31.35], [0.32, 2.15, 40.84], [-10.17, 7.82, 41.26], [-10.17, 7.82, 37.91], [0.31, 2.15, 37.76], [0.31, 2.16, 34.58], [-10.17, 7.83, 34.69], [-10.12, 7.76, 31.55], [0.41, 2.04, 31.36], [-2.91, 7.82, 40.84], [-1.3, 4.98, 41.26], [-1.3, 4.98, 37.91], [-2.91, 7.81, 37.76], [-2.91, 7.81, 34.44], [-1.29, 5.0, 34.7], [-1.19, 4.77, 31.57], [-2.8, 7.82, 31.08], [-4.12, 3.57, 40.84], [-2.51, 0.73, 41.26], [-2.51, 0.73, 37.91], [-4.12, 3.56, 37.76], [-4.11, 3.58, 34.56], [-2.51, 0.73, 34.57], [-2.49, 0.92, 31.31], [-4.16, 3.69, 31.33], [-9.76, 0.73, 40.84], [-5.73, 6.4, 41.26], [-5.74, 6.4, 37.91], [-9.77, 0.73, 37.76], [-9.75, 0.7, 34.52], [-5.71, 6.4, 34.76], [-5.63, 6.48, 31.67], [-9.72, 0.68, 31.21], [-8.56, 4.98, 40.84], [-6.94, 2.15, 41.26], [-6.95, 2.15, 37.91], [-8.56, 4.98, 37.76], [-8.53, 5.01, 34.6], [-6.94, 2.16, 34.53], [-6.96, 2.26, 31.13], [-8.53, 5.01, 31.41]], "largest_force_eV_per_A": 0.029}, "notes_on_the_results": {"warnings": ["The slab of Sr₄As₂O carries a field, by which its levels are put 0.16 eV lower at the interface than in its middle. The values are less sure for that."]}, "run_times": ["structure search with the learned potential PET-MAD and D3 (153 atoms): 146 s on 16 vCPUs (AMD EPYC).", "r²SCAN+rVV10 potentials and edges of a bulk crystal in our DFT code (7 atoms): 9 s on 16 vCPUs (Intel Xeon).", "HSE06 band edges of a bulk crystal in our DFT code (7 atoms): 8 s on 16 vCPUs (AMD EPYC).", "r²SCAN+rVV10 relaxation of a slab in our DFT code, 5 runs (48 to 153 atoms): 30 to 2,189 s each on 16 vCPUs (Intel Xeon).", "r²SCAN+rVV10 single point of a slab in our DFT code, 5 runs (48 to 153 atoms): 46 to 770 s each on 16 vCPUs (Intel Xeon)."]}